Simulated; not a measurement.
{"subject": "Diffusion of H as an interstitial along the coincidence interface of Al-terminated θ-CuAl2(001) with two sheets of graphene", "series": ["Interstitials diffusing along the coincidence interface of Al-terminated θ-CuAl2(001) with two sheets of graphene, in which the moving element changes", "Diffusion of H as an interstitial along interfaces of CuAl2 (θ phase), in which the liner or cap changes"], "method": "Plane-wave PAW r²SCAN+rVV10, at a cutoff of 510 eV, with no spin–orbit coupling, zero-point energy, tunnelling or entropy. The periodic cell has 170 sites and one defect, 8.5 Å from its images. Its size is fixed, as are the atoms at its second interface, 13.3 Å away through the CuAl2 and 6.4 Å on the other side. The sheets were kept from sliding as a whole. The perfect crystal's cell has 96 sites, and meshes that are about as dense. A learned potential proposed the defect's forms and the hops between them, some of several atoms at once, from 4.5 Å into the CuAl2, where heights are negative, to 1.0 Å beyond the interface. The guest wasn't tried on the sites of the C or inside that, where it may lie lower. An optimiser of ours then relaxed on r²SCAN+rVV10's forces the forms that might be lowest, and the forms and saddles of the lowest routes, aiming at 0.03 eV/Å, on 5 k-points and with a Gaussian smearing of 0.25 eV. Those runs had no spin. Hops in which atoms pass from site to site in a ring round the cell, or that take an antisite about half its width from the rest of the defect, were left out. Each relaxed hop was traced from end to end, in steps that move no atom by more than about 0.7 Å, so a short one may have no points but its ends and its top. No frequencies were calculated. Each energy is a single point on 27 k-points, with a search for lower electronic states, extrapolated from a smearing of 0.15 eV. There the program solves a few k-points and interpolates to the rest, and the search's trials take a coarser mesh. The other methods are such single points on r²SCAN+rVV10's deciding structures, on 27 k-points, scaled to their own volume of CuAl2: rev-vdW-DF2 (480 eV, lengths × 1.0121) and RPBE+D4 (480 eV, lengths × 0.9952). Lengths, charges and moments are r²SCAN+rVV10's. A route is a chain of hops that carries H on without end, at least partly along the named direction, and its migration barrier is its highest point over that defect's lowest form. Each migration barrier counts from the lowest state in its own cell, so where the interface binds the mover it can have a higher one than the crystal and still carry more.", "known_errors": "In random cases without a gap, a second search, twice as hard and on another potential, changed the easiest direction's value by 0.03 eV on average (2% of the mean value), and by over 0.1 eV in 4 of 32, and the other direction's by 0.02 eV on average (1% of the mean value), and by over 0.1 eV in 3 of 32. In tests, mostly of metals' grain boundaries, a new search in a cell of about twice the area changed the easiest direction's value by 0.15 eV on average (8% of the mean value), and by over 0.1 eV in 7 of 12, and the other direction's by 0.13 eV on average (6% of the mean value), and by over 0.1 eV in 3 of 11. One ordered boundary or interface at 0 K isn't a real one, which is more disordered and has many routes.", "lab_check": "This sort missed its lab check, of activation energies along wires' interfaces. Differences between liners or caps were off by 0.39 eV, or 128% of their measured size. Real liners and caps are often amorphous, and ours are crystals.", "clean_interface": {"method": "r²SCAN+rVV10", "surface_cells_of_wire_and_partner": [3, 20], "angle_between_their_shortest_lattice_vectors_deg": 15.0, "wire_strain_percent": 0, "partner_principal_strains_percent": [3.5, -0.4], "wire_thickness_A": 13.3, "partner_thickness_A": 6.5, "wire_atoms_in_a_full_layer": 18, "wire_atoms_added_at_the_interface": 0, "wires_outer_layers": [{"atoms": 12, "spacing_from_the_partners_first_layer_A": 3.49}, {"atoms": 6, "spacing_from_the_partners_first_layer_A": 4.45}], "pairs_across_the_interface": {"Al-C": {"shortest_A": 3.5}, "Cu-C": {"shortest_A": 4.48}}, "work_of_separation_J_m2": 0.35, "work_of_parting_one_layer_within_the_wire_J_m2": 2.4, "found_by": "learned potentials' searches over translations and the number of the wire's formula units, with the lowest forms relaxed in r²SCAN+rVV10. The orientation and termination were chosen, and the interface was kept sharp."}, "doubts": ["Some of these results are doubtful; see the notes after them."], "in_the_perfect_crystal": [{"defect": "H as an interstitial", "searched": {"PET-MAD": {"starts": 31, "forms": 3, "paths": 24}, "r²SCAN+rVV10": {"forms": 1, "paths": 1}}, "forms": [{"form": "A", "H": {"neighbours_A": {"Al": [1.63, 1.63]}, "next_atom_beyond_those_A": 2.8, "Voronoi_volume_A3": 11.3, "Bader_charge_e": -0.94}, "over_the_lowest_form_eV": {"r²SCAN+rVV10": 0.0}}], "main_hops": [{"hop": 1, "between_forms": ["A", "A"], "atoms_that_move_A": [["H", 2.39]], "H_at_the_top": {"neighbours_A": {"Al": [1.9, 1.91, 1.91, 1.91]}, "next_atom_beyond_those_A": 2.99, "Voronoi_volume_A3": 10.0, "Bader_charge_e": -1.26}, "top_over_its_two_ends_eV": {"r²SCAN+rVV10": [0.07, 0.07]}, "top_over_the_lowest_form_eV": {"r²SCAN+rVV10": 0.07}}], "lowest_route_in_any_direction": {"hops_in_a_repeat": 2, "repeat_A": 4.79, "highest_hop": 1, "migration_barrier_eV": {"r²SCAN+rVV10": 0.07, "rev-vdW-DF2": 0.15, "RPBE+D4": 0.04}}}], "at_the_interface": [{"defect": "H as an interstitial", "searched": {"PET-MAD": {"starts": 191, "forms": 58, "paths": 415}, "r²SCAN+rVV10": {"forms": 6, "paths": 4, "further_tops_looked_at": 51}}, "forms": [{"form": "A", "H": {"height_A": -0.79, "neighbours_A": {"Al": [1.74, 1.74]}, "next_atom_beyond_those_A": 2.77, "Voronoi_volume_A3": 15.0}, "over_the_lowest_form_eV": {"r²SCAN+rVV10": 0.0}}, {"form": "B", "H": {"height_A": -0.81, "neighbours_A": {"Al": [1.74, 1.75]}, "next_atom_beyond_those_A": 2.79, "Voronoi_volume_A3": 14.8}, "over_the_lowest_form_eV": {"r²SCAN+rVV10": 0.03}}, {"form": "C", "H": {"height_A": -0.83, "neighbours_A": {"Al": [1.74, 1.75]}, "next_atom_beyond_those_A": 2.67, "Voronoi_volume_A3": 15.1}, "over_the_lowest_form_eV": {"r²SCAN+rVV10": 0.04}}, {"form": "D", "H": {"height_A": -0.81, "neighbours_A": {"Al": [1.74, 1.74]}, "next_atom_beyond_those_A": 2.66, "Voronoi_volume_A3": 15.3}, "over_the_lowest_form_eV": {"r²SCAN+rVV10": 0.04}}, {"form": "E", "H": {"height_A": -0.29, "neighbours_A": {"Al": [1.58]}, "next_atom_beyond_those_A": 2.46, "Voronoi_volume_A3": 15.7}, "over_the_lowest_form_eV": {"r²SCAN+rVV10": 0.44}}, {"form": "F", "H": {"height_A": -0.5, "neighbours_A": {"Al": [1.66]}, "next_atom_beyond_those_A": 2.06, "Voronoi_volume_A3": 14.6}, "over_the_lowest_form_eV": {"r²SCAN+rVV10": 0.5}}], "main_hops": [{"hop": 1, "between_forms": ["C", "F"], "atoms_that_move_A": [["H", 1.74]], "H_at_the_top": {"height_A": -0.7, "neighbours_A": {"Al": [1.81, 1.85]}, "next_atom_beyond_those_A": 2.4, "Voronoi_volume_A3": 14.3}, "top_over_its_two_ends_eV": {"r²SCAN+rVV10": [0.53, 0.08]}, "top_over_the_lowest_form_eV": {"r²SCAN+rVV10": 0.57}}, {"hop": 2, "between_forms": ["C", "E"], "atoms_that_move_A": [["H", 2.12]], "H_at_the_top": {"height_A": -0.7, "neighbours_A": {"Al": [1.79, 1.87]}, "next_atom_beyond_those_A": 2.41, "Voronoi_volume_A3": 14.4}, "top_over_its_two_ends_eV": {"r²SCAN+rVV10": [0.54, 0.13]}, "top_over_the_lowest_form_eV": {"r²SCAN+rVV10": 0.57}}, {"hop": 3, "between_forms": ["D", "F"], "atoms_that_move_A": [["H", 2.62]], "H_at_the_top": {"height_A": -0.27, "neighbours_A": {"Al": [1.56]}, "next_atom_beyond_those_A": 2.18, "Voronoi_volume_A3": 17.6}, "top_over_its_two_ends_eV": {"r²SCAN+rVV10": [0.57, 0.11]}, "top_over_the_lowest_form_eV": {"r²SCAN+rVV10": 0.6}}, {"hop": 4, "between_forms": ["D", "E"], "atoms_that_move_A": [["H", 2.26]], "H_at_the_top": {"height_A": -0.26, "neighbours_A": {"Al": [1.57]}, "next_atom_beyond_those_A": 2.22, "Voronoi_volume_A3": 17.4}, "top_over_its_two_ends_eV": {"r²SCAN+rVV10": [0.57, 0.17]}, "top_over_the_lowest_form_eV": {"r²SCAN+rVV10": 0.61}}], "lowest_route_along_[010]": {"hops_in_a_repeat": 4, "repeat_A": {"[010]": 5.99, "[-100]": 5.99}, "highest_hop": 4, "migration_barrier_eV": {"r²SCAN+rVV10": 0.61, "rev-vdW-DF2": 0.48, "RPBE+D4": 0.59}}, "lowest_route_along_[-100]": {"hops_in_a_repeat": 4, "repeat_A": {"[010]": 5.99, "[-100]": 5.99}, "highest_hop": 4, "migration_barrier_eV": {"r²SCAN+rVV10": 0.61, "rev-vdW-DF2": 0.48, "RPBE+D4": 0.59}}}], "result": {"in the perfect crystal": {"migration_barrier_eV": {"r²SCAN+rVV10": 0.07, "rev-vdW-DF2": 0.15, "RPBE+D4": 0.04}}, "along [010]": {"migration_barrier_eV": {"r²SCAN+rVV10": 0.61, "rev-vdW-DF2": 0.48, "RPBE+D4": 0.59}}, "along [-100]": {"migration_barrier_eV": {"r²SCAN+rVV10": 0.61, "rev-vdW-DF2": 0.48, "RPBE+D4": 0.59}}, "segregation_energy_eV_negative_if_bound": {"r²SCAN+rVV10": -0.54, "rev-vdW-DF2": -0.33, "RPBE+D4": -0.47}, "easiest_top_over_the_lowest_state_in_the_perfect_crystal_eV": {"r²SCAN+rVV10": 0.07, "rev-vdW-DF2": 0.15, "RPBE+D4": 0.12}, "easiest_direction_less_the_perfect_crystal_eV": {"r²SCAN+rVV10": 0.54, "rev-vdW-DF2": 0.33, "RPBE+D4": 0.55}, "agreement": "The methods agree on the sign. In r²SCAN+rVV10, rev-vdW-DF2 and RPBE+D4 the migration barrier is higher along the interface. They span 0.22 eV, or 40% of the largest.", "with_the_segregation_energy_counted": {"about": "That difference plus the segregation energy is the change in the activation energy of the flux that this defect carries, while it's dilute and in equilibrium with the perfect crystal. A strongly bound one soon fills its sites, and then gains less. Another defect may carry more.", "easiest_direction_less_the_perfect_crystal_eV": {"r²SCAN+rVV10": -0.01, "rev-vdW-DF2": 0.0, "RPBE+D4": 0.08}, "agreement": "In RPBE+D4 that flux has a higher activation energy along the interface. In r²SCAN+rVV10 and rev-vdW-DF2 the difference is within 0.05 eV of zero. They span 0.09 eV, or 112% of the largest."}, "log10_rates": {"about": "The common logarithm of (kT/h) exp(−E/kT), per second, with that migration barrier as E. The prefactor is assumed, and entropies and correlation are left out, so it may be off by a few powers of ten. It's for a defect that is already there.", "at_100_C": {"easiest direction": {"r²SCAN+rVV10": 4.7, "rev-vdW-DF2": 6.4, "RPBE+D4": 4.9, "spread": 1.7}, "perfect crystal": {"r²SCAN+rVV10": 11.9, "rev-vdW-DF2": 10.9, "RPBE+D4": 12.4, "spread": 1.5}}, "at_400_C": {"easiest direction": {"r²SCAN+rVV10": 8.6, "rev-vdW-DF2": 9.6, "RPBE+D4": 8.7, "spread": 1.0}, "perfect crystal": {"r²SCAN+rVV10": 12.6, "rev-vdW-DF2": 12.0, "RPBE+D4": 12.8, "spread": 0.8}}}}, "structures": {"of": "H as an interstitial, at the interface, relaxed in r²SCAN+rVV10", "cell_A": [[5.9905, 5.9905, 0.0], [-11.981, 5.9905, 0.0], [-0.4196, -0.4196, 19.7198]], "interface_at_z_A": 9.86, "symbols": "Cu Cu Cu Cu Cu Cu Al Al Al Al Al Al Al Al Al Al Al Al C C C C C C C C C C C C C C C C C C C C C C C C C C C C C C C C C C C C C C C C Cu Cu Cu Cu Cu Cu Al Al Al Al Al Al Al Al Al Al Al Al Cu Cu Cu Cu Cu Cu Al Al Al Al Al Al Al Al Al Al Al Al Cu Cu Cu Cu Cu Cu Al Al Al Al Al Al Al Al Al Al Al Al Cu Cu Cu Cu Cu Cu Al Al Al Al Al Al Al Al Al Al Al C C C C C C C C C C C C C C C C C C C C C C C C C C C C C C C C C C C C C C C C Al H", "lowest_form_A": [[-6.97, 6.8, 17.23], [-3.97, 9.79, 17.23], [-1.1, 0.68, 17.24], [1.9, 3.67, 17.24], [-0.97, 6.79, 17.23], [-3.96, 3.79, 17.23], [-6.03, 8.82, 18.49], [-7.94, 4.73, 18.48], [-3.03, 7.73, 18.48], [-10.98, 5.79, 18.49], [-0.11, 2.76, 18.49], [3.98, 4.66, 18.49], [-9.06, 7.68, 18.49], [1.02, 5.77, 18.49], [-6.03, 2.82, 18.48], [-1.94, 4.73, 18.49], [-3.09, 1.7, 18.49], [-4.93, 5.83, 18.48], [-3.65, 8.9, 14.98], [-4.06, 10.3, 15.0], [-5.46, 10.7, 14.94], [-11.84, 6.1, 14.95], [2.34, 5.91, 14.92], [1.93, 7.3, 14.92], [0.55, 7.71, 14.94], [-5.86, 3.11, 14.93], [-7.25, 3.51, 14.92], [-7.66, 4.9, 14.93], [-9.04, 5.32, 14.94], [-9.45, 6.7, 14.92], [-10.84, 7.1, 14.92], [0.73, 2.5, 14.94], [-1.26, 0.52, 15.0], [-1.66, 1.92, 14.94], [-3.06, 2.31, 14.94], [-3.46, 3.71, 14.98], [-4.86, 4.11, 14.96], [-5.25, 5.51, 14.93], [-6.65, 5.9, 14.96], [-7.05, 7.3, 14.98], [-8.45, 7.71, 14.94], [-8.84, 9.1, 14.94], [-0.66, 2.91, 14.92], [-1.06, 4.31, 14.92], [-2.45, 4.72, 14.94], [-2.86, 6.1, 14.93], [-4.25, 6.51, 14.92], [-4.66, 7.9, 14.93], [-6.04, 8.31, 14.94], [-6.45, 9.7, 14.92], [-7.85, 10.1, 14.92], [3.72, 5.5, 14.94], [1.74, 3.51, 15.0], [1.33, 4.91, 14.95], [-0.06, 5.3, 14.94], [-0.46, 6.7, 15.0], [-1.86, 7.11, 14.98], [-2.26, 8.5, 14.94], [-4.0, 9.75, 19.61], [-6.99, 6.76, 19.61], [1.95, 3.73, 19.63], [-1.04, 0.73, 19.62], [-4.0, 3.77, 19.6], [-1.0, 6.76, 19.61], [-8.63, 6.23, 1.1], [-4.53, 8.12, 1.1], [-5.63, 5.14, 1.09], [-7.54, 9.21, 1.1], [3.33, 6.2, 1.12], [1.44, 2.11, 1.11], [-5.64, 11.11, 1.11], [-1.54, 3.21, 1.1], [-2.64, 6.23, 1.09], [1.46, 8.12, 1.09], [0.35, 5.12, 1.11], [-1.53, 9.23, 1.1], [-6.58, 7.18, 2.29], [-3.59, 10.17, 2.3], [-0.6, 1.16, 2.31], [2.4, 4.16, 2.31], [-0.59, 7.17, 2.28], [-3.58, 4.17, 2.28], [-5.61, 9.2, 3.48], [-7.55, 5.14, 3.47], [-2.62, 8.13, 3.46], [-10.53, 6.21, 3.48], [0.37, 3.19, 3.49], [4.42, 5.14, 3.49], [-8.62, 8.12, 3.48], [1.44, 6.2, 3.47], [-5.62, 3.21, 3.46], [-1.55, 5.13, 3.46], [-2.62, 2.13, 3.47], [-4.55, 6.21, 3.46], [-3.57, 10.16, 4.7], [-6.58, 7.16, 4.69], [2.39, 4.16, 4.72], [-0.59, 1.18, 4.72], [-3.58, 4.17, 4.66], [-0.59, 7.16, 4.66], [-8.62, 6.21, 5.87], [-4.53, 8.11, 5.84], [-5.62, 5.1, 5.82], [-7.51, 9.22, 5.79], [3.35, 6.21, 5.87], [1.45, 2.13, 5.9], [-5.64, 11.08, 5.79], [-1.54, 3.23, 5.83], [-2.64, 6.22, 5.81], [-4.53, 2.12, 5.8], [0.34, 5.12, 5.84], [-1.52, 9.2, 5.83], [-6.58, 7.14, 7.15], [-3.55, 10.16, 7.15], [-0.59, 1.19, 7.18], [2.39, 4.17, 7.18], [-0.59, 7.16, 7.1], [-3.58, 4.17, 7.08], [-5.63, 9.21, 8.1], [-7.38, 4.97, 8.04], [-4.49, 6.22, 8.07], [-10.56, 6.16, 8.04], [0.21, 3.36, 8.07], [4.52, 5.06, 8.09], [-8.58, 8.14, 8.03], [1.47, 6.27, 8.09], [-5.55, 3.15, 8.12], [-1.61, 5.19, 8.13], [-2.69, 2.12, 8.09], [-3.58, 8.98, 11.62], [-8.56, 3.99, 11.62], [-5.38, 10.78, 11.61], [-10.36, 5.79, 11.61], [2.41, 5.99, 11.62], [-2.57, 1.0, 11.62], [0.62, 7.78, 11.62], [-4.37, 2.8, 11.62], [-7.17, 3.59, 11.63], [-6.17, 4.59, 11.63], [-8.97, 5.39, 11.61], [-7.96, 6.39, 11.61], [-10.77, 7.19, 11.62], [-9.76, 8.19, 11.62], [-1.18, 0.6, 11.62], [-0.18, 1.6, 11.62], [-2.98, 2.39, 11.62], [-1.98, 3.4, 11.62], [-4.78, 4.19, 11.63], [-3.77, 5.19, 11.63], [-6.57, 5.99, 11.62], [-5.57, 6.99, 11.62], [-8.37, 7.78, 11.61], [-7.37, 8.79, 11.61], [-0.58, 2.99, 11.62], [0.42, 4.0, 11.62], [-2.38, 4.79, 11.62], [-1.38, 5.79, 11.62], [-4.18, 6.59, 11.63], [-3.17, 7.59, 11.63], [-5.97, 8.38, 11.61], [-4.97, 9.39, 11.61], [-7.77, 10.18, 11.62], [-6.77, 11.18, 11.61], [1.81, 3.59, 11.62], [2.82, 4.59, 11.62], [0.02, 5.39, 11.62], [1.02, 6.39, 11.62], [-1.78, 7.19, 11.63], [-0.78, 8.19, 11.63], [-2.66, 8.06, 8.07], [-9.55, 7.13, 9.06]], "top_of_the_easiest_route_A": [[-6.97, 6.8, 17.23], [-3.97, 9.79, 17.23], [-1.1, 0.68, 17.24], [1.9, 3.67, 17.24], [-0.97, 6.79, 17.23], [-3.96, 3.79, 17.23], [-6.03, 8.82, 18.49], [-7.94, 4.73, 18.48], [-3.03, 7.73, 18.48], [-10.98, 5.79, 18.49], [-0.11, 2.76, 18.49], [3.98, 4.66, 18.49], [-9.06, 7.68, 18.49], [1.02, 5.77, 18.49], [-6.03, 2.82, 18.48], [-1.94, 4.73, 18.49], [-3.09, 1.7, 18.49], [-4.93, 5.83, 18.48], [-3.65, 8.9, 14.98], [-4.06, 10.3, 15.0], [-5.46, 10.7, 14.94], [-11.84, 6.1, 14.95], [2.34, 5.91, 14.92], [1.93, 7.3, 14.92], [0.55, 7.71, 14.94], [-5.86, 3.11, 14.93], [-7.25, 3.51, 14.92], [-7.66, 4.9, 14.93], [-9.04, 5.32, 14.94], [-9.45, 6.7, 14.92], [-10.84, 7.1, 14.92], [0.73, 2.5, 14.94], [-1.26, 0.52, 15.0], [-1.66, 1.92, 14.94], [-3.06, 2.31, 14.94], [-3.46, 3.71, 14.98], [-4.86, 4.11, 14.96], [-5.25, 5.51, 14.93], [-6.65, 5.9, 14.96], [-7.05, 7.3, 14.98], [-8.45, 7.71, 14.94], [-8.84, 9.1, 14.94], [-0.66, 2.91, 14.92], [-1.06, 4.31, 14.92], [-2.45, 4.72, 14.94], [-2.86, 6.1, 14.93], [-4.25, 6.51, 14.92], [-4.66, 7.9, 14.93], [-6.04, 8.31, 14.94], [-6.45, 9.7, 14.92], [-7.85, 10.1, 14.92], [3.72, 5.5, 14.94], [1.74, 3.51, 15.0], [1.33, 4.91, 14.95], [-0.06, 5.3, 14.94], [-0.46, 6.7, 15.0], [-1.86, 7.11, 14.98], [-2.26, 8.5, 14.94], [-4.0, 9.76, 19.6], [-6.99, 6.76, 19.6], [1.95, 3.73, 19.62], [-1.04, 0.73, 19.62], [-4.0, 3.77, 19.6], [-1.0, 6.76, 19.6], [-8.63, 6.23, 1.09], [-4.53, 8.13, 1.09], [-5.63, 5.14, 1.09], [-7.54, 9.22, 1.09], [3.33, 6.21, 1.1], [1.44, 2.12, 1.1], [-5.64, 11.11, 1.1], [-1.54, 3.22, 1.09], [-2.64, 6.24, 1.09], [1.47, 8.12, 1.09], [0.35, 5.12, 1.1], [-1.53, 9.23, 1.09], [-6.58, 7.18, 2.28], [-3.58, 10.18, 2.27], [-0.6, 1.18, 2.29], [2.4, 4.17, 2.29], [-0.58, 7.18, 2.27], [-3.58, 4.18, 2.28], [-5.61, 9.21, 3.46], [-7.53, 5.16, 3.45], [-2.63, 8.14, 3.45], [-10.54, 6.22, 3.46], [0.37, 3.22, 3.48], [4.44, 5.15, 3.48], [-8.61, 8.14, 3.47], [1.45, 6.22, 3.46], [-5.61, 3.23, 3.45], [-1.55, 5.15, 3.46], [-2.62, 2.15, 3.47], [-4.54, 6.22, 3.44], [-3.58, 10.18, 4.65], [-6.56, 7.19, 4.68], [2.41, 4.19, 4.68], [-0.58, 1.19, 4.68], [-3.57, 4.2, 4.68], [-0.58, 7.18, 4.65], [-8.63, 6.25, 5.81], [-4.5, 8.13, 5.85], [-5.63, 5.13, 5.79], [-7.52, 9.24, 5.84], [3.36, 6.23, 5.84], [1.46, 2.15, 5.84], [-5.64, 11.13, 5.82], [-1.52, 3.23, 5.84], [-2.63, 6.26, 5.85], [-4.51, 2.13, 5.81], [0.37, 5.13, 5.82], [-1.51, 9.25, 5.78], [-6.58, 7.2, 7.13], [-3.58, 10.2, 7.06], [-0.58, 1.19, 7.14], [2.41, 4.19, 7.14], [-0.56, 7.18, 7.07], [-3.56, 4.18, 7.13], [-5.65, 9.29, 8.07], [-7.5, 5.11, 8.05], [-4.53, 6.23, 8.02], [-10.49, 6.24, 8.09], [0.34, 3.26, 8.1], [4.49, 5.11, 8.1], [-8.67, 8.09, 8.09], [1.47, 6.26, 8.09], [-5.65, 3.26, 8.05], [-1.47, 5.11, 8.07], [-2.67, 2.1, 8.09], [-3.57, 8.98, 11.72], [-8.56, 3.99, 11.68], [-5.37, 10.78, 11.65], [-10.36, 5.79, 11.64], [2.42, 5.98, 11.64], [-2.57, 1.0, 11.64], [0.62, 7.78, 11.65], [-4.37, 2.8, 11.63], [-7.17, 3.59, 11.68], [-6.16, 4.59, 11.66], [-8.96, 5.38, 11.65], [-7.96, 6.39, 11.63], [-10.76, 7.18, 11.64], [-9.76, 8.19, 11.64], [-1.18, 0.59, 11.64], [-0.17, 1.6, 11.64], [-2.97, 2.39, 11.63], [-1.97, 3.39, 11.64], [-4.77, 4.19, 11.64], [-3.77, 5.19, 11.66], [-6.57, 5.98, 11.64], [-5.57, 6.99, 11.66], [-8.37, 7.78, 11.63], [-7.36, 8.79, 11.64], [-0.58, 2.99, 11.64], [0.43, 3.99, 11.64], [-2.38, 4.79, 11.65], [-1.37, 5.79, 11.67], [-4.17, 6.58, 11.68], [-3.17, 7.59, 11.73], [-5.97, 8.38, 11.65], [-4.96, 9.38, 11.67], [-7.77, 10.18, 11.64], [-6.76, 11.18, 11.64], [1.82, 3.59, 11.64], [2.82, 4.59, 11.64], [0.02, 5.39, 11.65], [1.02, 6.39, 11.64], [-1.78, 7.18, 11.72], [-0.77, 8.19, 11.68], [-2.53, 8.24, 8.06], [-2.72, 8.04, 9.6]]}, "notes_on_the_results": {"doubts": ["For H as an interstitial, at the interface: in RPBE+D4, the program warns that its dispersion energy in the cell without the defect may not compare with other structures'.", "For H as an interstitial, at the interface: in RPBE+D4, the program warns that its dispersion energy at its lowest form may not compare with other structures'.", "For H as an interstitial, at the interface: in RPBE+D4, the program warns that its dispersion energy at its highest point along [010] may not compare with other structures'.", "For H as an interstitial, at the interface: in RPBE+D4, the program warns that its dispersion energy at its highest point along [-100] may not compare with other structures'.", "For H as an interstitial, in the perfect crystal: its path is nearly flat, and in RPBE+D4 the point that the search took for its top lies under its lowest form, so the energies count from that point, and the barrier is the size of their difference."]}, "run_times": ["r²SCAN+rVV10 stresses of the perfect crystal, for its lattice, in the DFT code (6 atoms): 122 s on 16 vCPUs (AMD EPYC).", "search for forms and paths on the learned potential PET-MAD (171 atoms): 6,097 s on 16 vCPUs (Intel Xeon).", "r²SCAN+rVV10 relaxations of forms, paths and saddles in the DFT code, 11 runs (171 atoms): 27 to 156 s each on one H100.", "force constants on the learned potential PET-MAD, from which DFT's optimiser starts, 5 runs (171 atoms): 79 to 168 s each on 8 vCPUs (AMD EPYC, Intel Xeon).", "search for forms and paths on the learned potential PET-MAD, 11 runs (97 to 171 atoms): 2 to 2,099 s each on 8 vCPUs (AMD EPYC, Intel Xeon).", "r²SCAN+rVV10 single point, with a search for lower electronic states, in the DFT code, 11 runs (170 to 171 atoms): 36 to 57 s each on one H100.", "rev-vdW-DF2 stresses of the perfect crystal, for its lattice, in the DFT code (6 atoms): 88 s on 16 vCPUs (AMD EPYC).", "rev-vdW-DF2 single point, with a search for lower electronic states, in the DFT code, 5 runs (170 to 171 atoms): 23 to 39 s each on one H100.", "RPBE+D4 stresses of the perfect crystal, for its lattice, in the DFT code (6 atoms): 64 s on 16 vCPUs (AMD EPYC).", "RPBE+D4 single point, with a search for lower electronic states, in the DFT code, 5 runs (170 to 171 atoms): 21 to 27 s each on one H100.", "r²SCAN+rVV10 relaxations of forms, paths and saddles in the DFT code, 2 runs (97 atoms): 198 to 385 s each on 8 vCPUs (AMD EPYC, Intel Xeon).", "r²SCAN+rVV10 single point, with a search for lower electronic states, in the DFT code, 3 runs (96 to 97 atoms): 380 to 458 s each on 8 vCPUs (AMD EPYC 9755, Intel Xeon 6975P-C).", "rev-vdW-DF2 single point, with a search for lower electronic states, in the DFT code, 3 runs (96 to 97 atoms): 285 to 335 s each on 8 vCPUs (AMD EPYC 9755, Intel Xeon).", "RPBE+D4 single point, with a search for lower electronic states, in the DFT code, 3 runs (96 to 97 atoms): 228 to 440 s each on 8 vCPUs (AMD EPYC 9755)."]}